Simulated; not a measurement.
{"series": "The 180° wall on (010), with the tetragonal pattern reversed and the polar layers in register, which is locally Pbca, moving so that the threefold oxygens pass through the cations' plane, into the next tetrahedron along c, with an interstitial O, with a charge of −2, at (0, 0, 0.5) of the non-polar parent's cell, in a supercell of 168 sites", "what_changes": "the crystal", "about": "These values are gathered from the members' own records, and the series may have further members that aren't given here. A pair of members is compared in the methods that have both. The methods disagree on it if two put it in opposite orders, each by more than any stated margin, and it's otherwise too close to tell if one is within that margin. Signs are counted likewise. A percentage is null where the mean size is within the margin. Agreement between methods doesn't show that they're right.", "quantities": [{"quantity": "the defect's binding energy to the wall, in eV", "methods_and_checks": ["Plane-wave PAW DFT at 0 K in the DFT code. The structures are r²SCAN+rVV10's, and the other methods are single points on those, scaled to their own lattices. No measured binding energy was found. In cells of 1.5 to 2.25 times the area, those of 54 cases in wurtzites changed on average by 7% of their mean size (one more took another form), three in PbTiO₃ by 27% and nine in HfO₂ by 23%."], "members": [{"member": "HfO₂", "note": "Deep in A the defect shifted 1 of the rows beside it by over a third of a reversal. Deep in B the defect shifted 1 of the rows beside it by over a third of a reversal. In 1 of the 6 relaxed structures, which are marked below, a host atom lies over 1 Å from its place in the clean cell, so the defect has changed its form there. Any value that rests on them includes that change, which in so narrow a cell can take in a whole layer of oxygen. Such a layer can be half reversed, so the wall's stated distances are then only nominal, a lower form at one place may have been refused as another's, and one step's barrier isn't like for like with other defects'. The extra oxygen is just like the host's, and can hold its own layer partly reversed. So two neighbouring places below can be the same wall with that oxygen moved sideways, and no one barrier is given for a step through the defect.", "r²SCAN+rVV10": 0.018, "r²SCAN": 0.016, "PBEsol": 0.016, "LDA": 0.017, "HSE06": 0.014}, {"member": "Hf₀.₅Zr₀.₅O₂ (ordered, in planes that alternate along c)", "note": "Deep in A the defect shifted 1 of the rows beside it by over a third of a reversal. Deep in B the defect shifted 1 of the rows beside it by over a third of a reversal. In 1 of the 6 relaxed structures, which are marked below, a host atom lies over 1 Å from its place in the clean cell, so the defect has changed its form there. Any value that rests on them includes that change, which in so narrow a cell can take in a whole layer of oxygen. Such a layer can be half reversed, so the wall's stated distances are then only nominal, a lower form at one place may have been refused as another's, and one step's barrier isn't like for like with other defects'. The extra oxygen is just like the host's, and can hold its own layer partly reversed. So two neighbouring places below can be the same wall with that oxygen moved sideways, and no one barrier is given for a step through the defect.", "r²SCAN+rVV10": 0.022, "r²SCAN": 0.022, "PBEsol": 0.02, "LDA": 0.019, "HSE06": 0.027}], "agreement": {"margin": 0.02, "all methods": {"on_each_member's_sign": {"agree": 0, "disagree": 0, "too_close_to_tell": 2}, "on_each_pair's_order": {"agree": 0, "disagree": 0, "too_close_to_tell": 1}}, "r²SCAN against r²SCAN+rVV10": {"on_each_member's_sign": {"agree": 1, "disagree": 0, "too_close_to_tell": 1}, "on_each_pair's_order": {"agree": 0, "disagree": 0, "too_close_to_tell": 1}, "mean_difference": -0.001, "mean_absolute_difference_as_percent_of_the_mean_size": null, "mean_absolute_difference_in_changes_between_members_as_percent_of_their_mean_size": null}, "PBEsol against r²SCAN+rVV10": {"on_each_member's_sign": {"agree": 0, "disagree": 0, "too_close_to_tell": 2}, "on_each_pair's_order": {"agree": 0, "disagree": 0, "too_close_to_tell": 1}, "mean_difference": -0.002, "mean_absolute_difference_as_percent_of_the_mean_size": null, "mean_absolute_difference_in_changes_between_members_as_percent_of_their_mean_size": null}, "LDA against r²SCAN+rVV10": {"on_each_member's_sign": {"agree": 0, "disagree": 0, "too_close_to_tell": 2}, "on_each_pair's_order": {"agree": 0, "disagree": 0, "too_close_to_tell": 1}, "mean_difference": -0.002, "mean_absolute_difference_as_percent_of_the_mean_size": null, "mean_absolute_difference_in_changes_between_members_as_percent_of_their_mean_size": null}, "HSE06 against r²SCAN+rVV10": {"on_each_member's_sign": {"agree": 1, "disagree": 0, "too_close_to_tell": 1}, "on_each_pair's_order": {"agree": 0, "disagree": 0, "too_close_to_tell": 1}, "mean_difference": 0.0005, "mean_absolute_difference_as_percent_of_the_mean_size": null, "mean_absolute_difference_in_changes_between_members_as_percent_of_their_mean_size": null}}}, {"quantity": "the highest climb to pass the defect, in the harder direction, less the clean wall's barrier, in eV", "methods_and_checks": ["Plane-wave PAW DFT at 0 K in the DFT code. The structures are r²SCAN+rVV10's, and the other methods are single points on those, scaled to their own lattices. These barriers are for a periodic cell, and none has been checked against a measurement. In AlN eight defects' effects on one changed by 100% of their mean size, on average, in a cell of twice the area."], "members": [{"member": "HfO₂", "note": "Deep in A the defect shifted 1 of the rows beside it by over a third of a reversal. Deep in B the defect shifted 1 of the rows beside it by over a third of a reversal. In 1 of the 6 relaxed structures, which are marked below, a host atom lies over 1 Å from its place in the clean cell, so the defect has changed its form there. Any value that rests on them includes that change, which in so narrow a cell can take in a whole layer of oxygen. Such a layer can be half reversed, so the wall's stated distances are then only nominal, a lower form at one place may have been refused as another's, and one step's barrier isn't like for like with other defects'. The extra oxygen is just like the host's, and can hold its own layer partly reversed. So two neighbouring places below can be the same wall with that oxygen moved sideways, and no one barrier is given for a step through the defect.", "r²SCAN+rVV10": 0.271, "r²SCAN": 0.245, "PBEsol": 0.248, "LDA": 0.265, "HSE06": 0.229}, {"member": "Hf₀.₅Zr₀.₅O₂ (ordered, in planes that alternate along c)", "note": "Deep in A the defect shifted 1 of the rows beside it by over a third of a reversal. Deep in B the defect shifted 1 of the rows beside it by over a third of a reversal. In 1 of the 6 relaxed structures, which are marked below, a host atom lies over 1 Å from its place in the clean cell, so the defect has changed its form there. Any value that rests on them includes that change, which in so narrow a cell can take in a whole layer of oxygen. Such a layer can be half reversed, so the wall's stated distances are then only nominal, a lower form at one place may have been refused as another's, and one step's barrier isn't like for like with other defects'. The extra oxygen is just like the host's, and can hold its own layer partly reversed. So two neighbouring places below can be the same wall with that oxygen moved sideways, and no one barrier is given for a step through the defect.", "r²SCAN+rVV10": 0.23, "r²SCAN": 0.2, "PBEsol": 0.204, "LDA": 0.227, "HSE06": 0.184}], "agreement": {"margin": 0.02, "all methods": {"on_each_member's_sign": {"agree": 2, "disagree": 0}, "on_each_pair's_order": {"agree": 1, "disagree": 0}}, "r²SCAN against r²SCAN+rVV10": {"on_each_member's_sign": {"agree": 2, "disagree": 0}, "on_each_pair's_order": {"agree": 1, "disagree": 0}, "mean_difference": -0.028, "mean_absolute_difference_as_percent_of_the_mean_size": 11.2, "mean_absolute_difference_in_changes_between_members_as_percent_of_their_mean_size": 9.8}, "PBEsol against r²SCAN+rVV10": {"on_each_member's_sign": {"agree": 2, "disagree": 0}, "on_each_pair's_order": {"agree": 1, "disagree": 0}, "mean_difference": -0.0245, "mean_absolute_difference_as_percent_of_the_mean_size": 9.8, "mean_absolute_difference_in_changes_between_members_as_percent_of_their_mean_size": 7.3}, "LDA against r²SCAN+rVV10": {"on_each_member's_sign": {"agree": 2, "disagree": 0}, "on_each_pair's_order": {"agree": 1, "disagree": 0}, "mean_difference": -0.0045, "mean_absolute_difference_as_percent_of_the_mean_size": 1.8, "mean_absolute_difference_in_changes_between_members_as_percent_of_their_mean_size": 7.3}, "HSE06 against r²SCAN+rVV10": {"on_each_member's_sign": {"agree": 2, "disagree": 0}, "on_each_pair's_order": {"agree": 1, "disagree": 0}, "mean_difference": -0.044, "mean_absolute_difference_as_percent_of_the_mean_size": 17.6, "mean_absolute_difference_in_changes_between_members_as_percent_of_their_mean_size": 9.8}}}]}